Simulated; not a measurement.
{"material": "P6₃/mmc MoSe₂(0001) on R-3m SmSI(0001)", "family": "junctions of semiconductors and insulators", "design": {"substrate": "SmSI", "film": "MoSe2", "fit": 1}, "method": "One abrupt interface between two stoichiometric slabs in vacuum, at 0 K, with the film strained to the substrate. Indices are on the axes of each space group's standard setting. Each crystal was relaxed beforehand in r²SCAN+rVV10 in VASP. The learned potential PET-MAD ranked its faces and endings, and with D3 chose the arrangement, and but for magnetic metals and some other magnets set the film's thinning and inner displacements and each slab's far face, which DFT holds as they are. r²SCAN+rVV10 in our DFT code (PAW, 480 eV, dipole correction) relaxed up to 6 Å on each side of the interface, and the same atoms of each slab alone, for up to three pairs of endings. The values are those of the pair with the highest work of separation less the cost of its two cuts, which is the potential's less what the bare slabs gain in DFT. Band edges are those of the unstrained bulk crystals in HSE06, plus any spin–orbit shift from r²SCAN in VASP, lined up by the atoms' potentials in each slab's middle, and followed to the interface along any field there.", "check_against_measurements": {"summary": "The valence offsets were compared with published measurements on 103 pairs, whatever face was measured, and the conduction offsets on 40, many of them derived from measured gaps. They were 0.91 and 0.93 eV off (root mean square). Half of the valence offsets were within 0.38 eV, but 19 missed by over 1 eV, and the worst by 3.9 eV. Sorted afterwards, those with a face that is said to be made neutral by a partly filled plane, or with a warning of a field, did no better than predicting no change, and those with a gap of over 6 eV were about 1.2 eV off. The work and the dipole are unchecked. About a fifth of the library was added after this comparison: most of its magnets, ordered alloys and semimetals, every crystal of over 24 atoms, and those with Pr, Nd or a noble gas.", "properties": {"valence offset": {"bar": "missed, with a mean error in a change of 0.92 eV, against a bar of 0.35 and 1.76 for predicting no change", "least_change_taken_as_resolved": "0.95 eV"}, "conduction offset": {"bar": "missed, with a mean error in a change of 0.70 eV, against a bar of 0.35 and 1.42 for predicting no change", "least_change_taken_as_resolved": "0.95 eV"}}}, "known_limit": "Where our DFT code holds a lanthanide's 4f shell in the core, it uses pslibrary's PAW files with an added f projector. That projector was set by agreement with VASP, so a repeat in VASP isn't wholly independent.", "warnings": ["The 4f electrons of Sm are held in the core, as for a trivalent atom, by pslibrary's PAW files with an added f projector that was set by agreement with VASP.", "Nothing tests how far the two crystals would react in time, or whether this interface could be grown. Other faces, endings or oxygen contents can give very different values."], "substrate": {"formula": "SmSI", "space_group": "R-3m", "lattice_lengths_A": [4.557, 4.557, 32.732], "face": "(0001)", "cells_in_the_ending": 1, "outer_planes_before_relaxing": "I, Sm at 2.0 Å, S at 2.8 Å", "on_the_relaxed_bare_face": "each element's outermost atom lies at a depth of 0.0 Å for I, 2.0 Å for Sm and 2.8 Å for S", "hse06_gap_eV": 3.18, "r2scan_rvv10_gap_without_spin_orbit_coupling_eV": 2.68, "spin_orbit_coupling_included": true, "bare_ionisation_energy_eV": 6.58, "bare_electron_affinity_eV": 3.41}, "film": {"formula": "MoSe2", "space_group": "P6_3/mmc", "lattice_lengths_A": [3.31, 3.31, 13.126], "face": "(0001)", "cells_in_the_ending": 1, "outer_planes_before_relaxing": "Se, Mo at 1.7 Å", "on_the_relaxed_bare_face": "each element's outermost atom lies at a depth of 0.0 Å for Se and 1.6 Å for Mo", "note": "The lattice lengths are the unstrained crystal's, and the bare levels the strained film's.", "hse06_gap_eV": 1.4, "r2scan_rvv10_gap_without_spin_orbit_coupling_eV": 1.0, "spin_orbit_coupling_included": true, "bare_ionisation_energy_eV": 5.57, "bare_electron_affinity_eV": 4.17}, "fit": "7 cells of MoSe₂(0001) on 4 of SmSI(0001), with [1-540] along [1-210], in 71.9 Å² and 132 atoms; the film is strained by +4.1% and +4.1% in the plane and −2.1% along its normal", "values": {"valence_offset_eV": 1.13, "conduction_offset_eV": -0.65, "work_of_separation_J_per_m2": 0.21, "shortest_distance_across_A": 3.69, "interface_dipole_eV": 0.11, "alignment": "straddling (type I), with the lower conduction edge in MoSe₂ and the higher valence edge in MoSe₂"}, "standard_errors": {}, "definitions": {"valence_offset_eV": "The film's valence edge less the substrate's.", "conduction_offset_eV": "The film's conduction edge less the substrate's.", "work_of_separation_J_per_m2": "The energy to part the interface into two relaxed slabs, with the film still strained.", "shortest_distance_across_A": "The shortest distance between an atom of the substrate and one of the film.", "interface_dipole_eV": "How far joining raises the film's levels against the substrate's, from where a common vacuum level puts them."}, "search": ["the learned potential PET-MAD, with D3's dispersion, relaxed 32 placings, and has a work of separation of 0.22 J/m² for this one", "SmSI ends, before relaxing and in one cell of its face, in I, Sm at 2.0 Å, S at 2.8 Å", "MoSe₂ ends, before relaxing and in one cell of its face, in Se, Mo at 1.7 Å", "the potential has no spin, and was given Y in place of Sm"], "other_endings": [], "bonding": "shortest distance across 3.69 Å (Se–I, the film's atom first); contacts within 1.17 times their covalent radii and 0.7 Å of both atoms' shortest: none", "structure": {"cell_A": [[9.113, 0.0, 0.0], [-4.557, 7.892, 0.0], [0.0, 0.0, 57.6]], "symbols": "I Sm S S Sm I I Sm S S Sm I I Sm S S Sm I I Sm S S Sm I I Sm S S Sm I I Sm S S Sm I I Sm S S Sm I I Sm S S Sm I Se Mo Se Se Mo Se Se Mo Se Se Mo Se Se Mo Se Se Mo Se Se Mo Se Se Mo Se Se Mo Se Se Mo Se Se Mo Se Se Mo Se Se Mo Se Se Mo Se Se Mo Se Se Mo Se Se Mo Se Se Mo Se Se Mo Se Se Mo Se Se Mo Se Se Mo Se Se Mo Se Se Mo Se Se Mo Se Se Mo Se Se Mo Se Se Mo Se", "substrate_atoms": 48, "positions_from_the_learned_potential_A": [[2.28, 3.95, 6.64], [-0.0, 2.63, 8.58], [2.28, 1.32, 9.3], [-0.0, 2.63, 11.31], [2.28, 1.32, 12.07], [0.0, 0.0, 14.07], [-0.0, 2.63, 17.39], [2.28, 1.32, 19.39], [0.0, 0.0, 20.15], [2.28, 1.31, 22.18], [2.28, 3.94, 22.87], [0.02, 2.65, 24.82], [4.56, 0.0, 6.64], [-2.28, 6.58, 8.58], [0.0, 5.26, 9.3], [-2.28, 6.58, 11.31], [-0.0, 5.26, 12.07], [-2.28, 3.95, 14.07], [-2.28, 6.58, 17.39], [-0.0, 5.26, 19.39], [-2.28, 3.95, 20.15], [0.0, 5.26, 22.17], [-0.0, 7.89, 22.87], [-2.27, 6.55, 24.82], [-2.28, 3.95, 6.64], [4.56, 2.63, 8.58], [6.84, 1.32, 9.3], [4.56, 2.63, 11.31], [6.84, 1.32, 12.07], [4.56, 0.0, 14.07], [4.56, 2.63, 17.39], [6.84, 1.32, 19.39], [4.56, 0.0, 20.15], [6.84, 1.32, 22.18], [-2.27, 3.95, 22.87], [4.55, 2.63, 24.83], [-0.0, 0.0, 6.64], [2.28, 6.58, 8.58], [4.56, 5.26, 9.3], [2.28, 6.58, 11.31], [4.56, 5.26, 12.07], [2.28, 3.95, 14.07], [2.28, 6.58, 17.39], [4.56, 5.26, 19.39], [2.28, 3.95, 20.15], [4.56, 5.26, 22.18], [4.55, 7.89, 22.87], [2.25, 6.59, 24.82], [4.6, 2.55, 50.96], [5.24, 0.67, 49.35], [4.59, 2.55, 47.74], [5.24, 0.67, 44.52], [4.59, 2.55, 42.9], [5.24, 0.67, 41.29], [4.59, 2.55, 38.1], [5.24, 0.67, 36.48], [4.59, 2.55, 34.87], [5.22, 0.69, 31.66], [4.58, 2.57, 30.04], [5.23, 0.68, 28.43], [1.99, 4.8, 50.96], [2.64, 2.92, 49.35], [1.99, 4.8, 47.74], [2.64, 2.92, 44.52], [1.98, 4.8, 42.9], [2.64, 2.92, 41.29], [1.98, 4.8, 38.1], [2.64, 2.92, 36.48], [1.98, 4.8, 34.87], [2.63, 2.94, 31.66], [1.97, 4.82, 30.05], [2.62, 2.94, 28.43], [1.34, 1.42, 50.96], [-2.57, 7.43, 49.35], [1.34, 1.42, 47.74], [-2.57, 7.43, 44.52], [1.33, 1.42, 42.9], [-2.57, 7.43, 41.29], [1.33, 1.42, 38.1], [-2.57, 7.43, 36.48], [1.33, 1.42, 34.87], [-2.58, 7.45, 31.67], [1.32, 1.44, 30.06], [-2.59, 7.46, 28.45], [-0.61, 7.06, 50.96], [0.04, 5.18, 49.35], [-0.61, 7.06, 47.74], [0.03, 5.18, 44.52], [-0.62, 7.06, 42.9], [0.03, 5.18, 41.29], [-0.62, 7.06, 38.1], [0.03, 5.18, 36.48], [-0.62, 7.06, 34.87], [0.02, 5.2, 31.66], [-0.63, 7.08, 30.05], [0.02, 5.2, 28.43], [-1.26, 3.68, 50.96], [-0.61, 1.8, 49.35], [-1.27, 3.67, 47.74], [-0.62, 1.79, 44.52], [-1.27, 3.68, 42.9], [-0.62, 1.8, 41.29], [-1.27, 3.67, 38.1], [-0.62, 1.79, 36.48], [-1.27, 3.67, 34.87], [-0.63, 1.82, 31.66], [-1.28, 3.69, 30.05], [-0.64, 1.81, 28.45], [7.2, 0.29, 50.96], [3.29, 6.31, 49.35], [7.2, 0.29, 47.74], [3.29, 6.3, 44.52], [7.19, 0.29, 42.9], [3.29, 6.31, 41.29], [7.19, 0.29, 38.1], [3.29, 6.3, 36.48], [7.19, 0.29, 34.87], [3.27, 6.32, 31.66], [7.18, 0.31, 30.06], [3.29, 6.32, 28.45], [5.25, 5.93, 50.96], [5.9, 4.05, 49.35], [5.24, 5.93, 47.74], [5.89, 4.05, 44.52], [5.24, 5.93, 42.9], [5.89, 4.05, 41.29], [5.24, 5.93, 38.1], [5.89, 4.05, 36.48], [5.24, 5.93, 34.87], [5.88, 4.06, 31.66], [5.23, 5.95, 30.06], [5.88, 4.07, 28.43]], "relaxed_positions_A": [[2.28, 3.95, 6.64], [-0.0, 2.63, 8.58], [2.28, 1.32, 9.3], [0.0, 2.63, 11.31], [2.28, 1.32, 12.07], [0.0, 0.0, 14.07], [0.0, 2.63, 17.39], [2.28, 1.32, 19.39], [0.0, 0.0, 20.15], [2.28, 1.32, 22.21], [2.28, 3.95, 22.96], [0.02, 2.65, 24.95], [4.56, 0.0, 6.64], [-2.28, 6.58, 8.58], [0.0, 5.26, 9.3], [-2.28, 6.58, 11.31], [0.0, 5.26, 12.07], [-2.28, 3.95, 14.07], [-2.28, 6.58, 17.39], [0.0, 5.26, 19.39], [-2.28, 3.95, 20.15], [-0.0, 5.26, 22.2], [-0.0, 7.89, 22.96], [-2.27, 6.55, 24.95], [-2.28, 3.95, 6.64], [4.56, 2.63, 8.58], [6.84, 1.32, 9.3], [4.56, 2.63, 11.31], [6.84, 1.32, 12.07], [4.56, 0.0, 14.07], [4.56, 2.63, 17.39], [6.84, 1.32, 19.39], [4.56, 0.0, 20.15], [6.84, 1.31, 22.21], [-2.28, 3.94, 22.96], [4.56, 2.63, 24.97], [-0.0, 0.0, 6.64], [2.28, 6.58, 8.58], [4.56, 5.26, 9.3], [2.28, 6.58, 11.31], [4.56, 5.26, 12.07], [2.28, 3.95, 14.07], [2.28, 6.58, 17.39], [4.56, 5.26, 19.39], [2.28, 3.95, 20.15], [4.56, 5.26, 22.21], [4.56, 7.89, 22.97], [2.25, 6.59, 24.95], [4.59, 2.57, 51.01], [5.24, 0.69, 49.4], [4.59, 2.57, 47.79], [5.23, 0.69, 44.57], [4.58, 2.57, 42.95], [5.23, 0.69, 41.33], [4.58, 2.56, 38.15], [5.23, 0.69, 36.53], [4.58, 2.57, 34.91], [5.23, 0.68, 31.71], [4.58, 2.55, 30.09], [5.24, 0.67, 28.48], [1.98, 4.82, 51.01], [2.63, 2.94, 49.4], [1.98, 4.82, 47.79], [2.63, 2.94, 44.57], [1.98, 4.82, 42.95], [2.63, 2.94, 41.33], [1.98, 4.82, 38.15], [2.63, 2.94, 36.53], [1.98, 4.82, 34.91], [2.64, 2.93, 31.72], [1.98, 4.81, 30.1], [2.62, 2.93, 28.48], [1.33, 1.44, 51.01], [-2.57, 7.45, 49.4], [1.33, 1.44, 47.79], [-2.58, 7.45, 44.57], [1.33, 1.44, 42.95], [-2.58, 7.45, 41.33], [1.33, 1.44, 38.15], [-2.58, 7.45, 36.53], [1.33, 1.44, 34.91], [-2.57, 7.44, 31.72], [1.33, 1.43, 30.11], [-2.58, 7.45, 28.51], [-0.62, 7.08, 51.01], [0.03, 5.2, 49.4], [-0.62, 7.08, 47.79], [0.02, 5.2, 44.57], [-0.63, 7.08, 42.95], [0.02, 5.2, 41.33], [-0.63, 7.07, 38.15], [0.02, 5.2, 36.53], [-0.63, 7.08, 34.91], [0.03, 5.18, 31.71], [-0.62, 7.06, 30.1], [0.03, 5.18, 28.48], [-1.27, 3.69, 51.01], [-0.62, 1.82, 49.4], [-1.27, 3.69, 47.79], [-0.63, 1.81, 44.57], [-1.28, 3.69, 42.95], [-0.63, 1.81, 41.33], [-1.28, 3.69, 38.15], [-0.63, 1.81, 36.53], [-1.28, 3.69, 34.91], [-0.63, 1.8, 31.72], [-1.28, 3.68, 30.1], [-0.63, 1.79, 28.51], [7.19, 0.31, 51.01], [3.28, 6.33, 49.4], [7.19, 0.31, 47.79], [3.28, 6.32, 44.57], [7.18, 0.31, 42.95], [3.28, 6.32, 41.33], [7.18, 0.31, 38.15], [3.28, 6.32, 36.53], [7.18, 0.31, 34.91], [3.28, 6.3, 31.72], [7.18, 0.29, 30.11], [3.3, 6.31, 28.51], [5.24, 5.95, 51.01], [5.89, 4.07, 49.4], [5.24, 5.95, 47.79], [5.88, 4.07, 44.57], [5.23, 5.95, 42.95], [5.88, 4.07, 41.33], [5.23, 5.95, 38.15], [5.88, 4.07, 36.53], [5.23, 5.95, 34.91], [5.89, 4.05, 31.71], [5.24, 5.93, 30.11], [5.89, 4.06, 28.48]], "largest_force_eV_per_A": 0.034}, "run_times": ["structure search with the learned potential PET-MAD and D3 (132 atoms): 160 s on 16 vCPUs (AMD EPYC).", "r²SCAN+rVV10 potentials and edges of a bulk crystal in our DFT code, 2 runs (6 atoms): 5 to 8 s each on 16 vCPUs (AMD EPYC).", "HSE06 band edges of a bulk crystal in our DFT code (6 atoms): 45 s on 16 vCPUs (AMD EPYC).", "HSE06 band edges of a bulk crystal in our DFT code (6 atoms): 9 s on 16 vCPUs (AMD EPYC).", "r²SCAN+rVV10 relaxation of a slab in our DFT code, 3 runs (48 to 132 atoms): 41 to 377 s each on 16 vCPUs (AMD EPYC, Intel Xeon).", "r²SCAN+rVV10 single point of a slab in our DFT code, 3 runs (48 to 132 atoms): 30 to 481 s each on 16 vCPUs (AMD EPYC, Intel Xeon)."]}